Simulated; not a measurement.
{"formula": "Pd6SiAs2", "space_group": "P-62m", "property": "plasma frequency and Fermi velocity", "method": {"name": "r²SCAN", "program": "The DFT code and BoltzTraP2 26.3.1", "known_error": "In our tests on 28 metals, its plasma frequencies missed the measured ones by 13% in the median and were mostly too high, most of all in the magnets Fe and FeSn, at 1.7 and 2.6 times the measured."}, "notes": ["BoltzTraP2 interpolated the bands from 140 irreducible k-points. The sums over the Fermi surface are at 300 K, without spin–orbit coupling. The plasma frequency is Drude's, unscreened. All electrons are taken to have one mean free path λ, which isn't calculated. Correlations that make electrons heavier are left out."], "values": {"plasma_frequency_eV": 4.14, "rms_fermi_velocity_1e5_m_per_s": 4.5, "resistivity_times_mean_free_path_1e-16_ohm_m2": 15.7, "lowest_plasma_frequency_eV": 3.8, "highest_plasma_frequency_eV": 4.3, "resistivity_times_mean_free_path_along_best_axis_1e-16_ohm_m2": 14.7, "resistivity_times_mean_free_path_along_worst_axis_1e-16_ohm_m2": 18.1}, "structure": {"cell": {"a": 6.633, "c": 3.552}, "sites": [["Pd", "3f", 0.3867, 0, 0], ["Pd", "3g", 0.7438, 0, 0.5], ["Si", "1a", 0, 0, 0], ["As", "2d", "1/3", "2/3", 0.5]], "relaxed_in": "r²SCAN", "starting_structure": "a guess, made by putting other elements into another crystal's structure, and relaxing or resizing it with learned potentials"}, "ground_state": {"method": "r²SCAN", "program": "dft", "energy_above_hull_meV_per_atom": 0, "magnetic_order": "none"}, "notes_on_the_results": {"notes": ["The plasma frequency is 4.30 eV in the ab plane and 3.80 along c, with a root mean square of 4.14. On their own k-mesh, these sums have 0.49 states per eV and atom at the Fermi level.", "The resistivity times λ is 14.7 × 10⁻¹⁶ Ω m² in the ab plane and 18.1 along c, with a harmonic mean of 15.7."]}, "run_times": {"this_property": ["r²SCAN single point with band energies, 2 runs (9 atoms, 396 k-points): 21 s (bands at 56 k-points) and 33 s (bands at 140 k-points) on 4 vCPUs (AMD EPYC).", "r²SCAN single point with band energies (9 atoms, 396 k-points, bands at 320 k-points): 19 s on 16 vCPUs (AMD EPYC).", "BoltzTraP2, band interpolation and Boltzmann transport, 2 runs (9 atoms, 4 bands): 6 s (56 irreducible k-points) and 7 s (140 irreducible k-points) on 4 vCPUs (AMD EPYC).", "Together these used 9.5 vCPU-minutes."]}}